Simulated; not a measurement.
{"material": "amorphous Si₇₃Sc₂₇ oxide", "family": "silicate, aluminate and oxynitride glasses", "design": {"Al": 0, "Mg": 0, "Sr": 0, "La": 0, "Y": 0, "Sc": 27, "Ta": 0, "Ti": 0, "nitrogen": 0}, "nominal_atomic_percent": {"Si": 25.48, "Sc": 9.42, "O": 65.1}, "method": "One small cell of this glass, which a learned potential quenched from the melt. r²SCAN in the DFT code relaxed the atoms without spin, in a cell whose volume the potential had set, and HSE06 was run on the result. A gap lies between a cell's highest filled and lowest empty levels at Γ, so tail and defect states count. The formation energy is from the elements' crystals and O₂ and N₂ molecules, with no correction. The quench is many orders of magnitude faster than any real melt's, and the glass has no hydrogen or pores, so a deposited film may be denser or lighter. This composition may crystallise or unmix when it is really melted.", "check_against_measurements": "None of these values has been checked against measurements.", "atoms_in_the_cell": {"O": 54, "Sc": 8, "Si": 21}, "shows_crystalline_order": false, "formation_energy_ev_per_atom": -3.095, "r2scan_gap_ev": 4.259, "hse06_gap_ev": 5.627, "relaxation": {"converged": true, "steps": 7, "energy_change_ev": -0.109, "largest_force_left_ev_per_angstrom": 0.022}, "structure_from_the_learned_potential": {"cubic_cell_side_angstrom": 10.59, "positions_angstrom": {"O": [[6.67, 2.883, 6.604], [9.42, 6.372, 7.874], [0.973, 9.819, 3.09], [8.244, 8.976, 7.787], [5.254, 8.466, 0.826], [9.133, 2.694, 5.914], [5.032, 2.571, 2.816], [5.02, 1.693, 8.558], [1.324, 7.291, 3.565], [0.251, 8.015, 1.304], [6.805, 0.539, 4.577], [3.202, 3.587, 9.023], [1.046, 1.853, 9.868], [9.301, 10.407, 5.806], [0.704, 1.463, 4.243], [7.597, 8.781, 4.884], [4.933, 4.688, 6.098], [9.427, 6.046, 0.278], [1.26, 4.749, 4.407], [8.537, 7.206, 2.459], [8.406, 1.027, 7.885], [0.531, 4.313, 7.309], [6.411, 6.911, 9.679], [8.493, 8.588, 0.174], [0.191, 3.772, 0.777], [1.682, 2.184, 6.369], [5.727, 4.147, 8.771], [5.583, 7.36, 5.866], [4.903, 2.761, 0.36], [7.078, 5.601, 7.272], [1.818, 10.166, 5.917], [0.885, 6.684, 6.156], [2.799, 8.643, 1.719], [8.789, 6.164, 4.927], [3.646, 7.081, 9.931], [4.236, 0.338, 1.414], [9.451, 4.803, 2.72], [1.381, 6.263, 8.759], [2.526, 2.42, 1.486], [0.162, 10.186, 7.956], [7.941, 4.089, 0.605], [2.264, 8.535, 8.075], [4.797, 9.242, 3.358], [2.887, 0.371, 8.146], [3.27, 6.406, 4.928], [4.933, 0.163, 6.386], [3.714, 6.435, 7.491], [9.084, 0.095, 3.304], [5.312, 9.686, 8.785], [0.109, 1.34, 1.691], [5.133, 5.681, 1.041], [8.432, 3.583, 8.403], [6.946, 5.151, 3.263], [3.406, 1.319, 4.542]], "Sc": [[8.009, 5.337, 9.157], [5.602, 9.242, 5.085], [1.605, 2.82, 8.294], [7.976, 7.196, 6.352], [0.281, 3.41, 5.422], [6.147, 4.196, 1.767], [5.287, 1.812, 4.875], [7.0, 8.833, 9.476]], "Si": [[8.238, 2.529, 7.222], [1.015, 2.342, 0.794], [0.034, 0.516, 3.051], [2.766, 7.094, 8.598], [2.0, 1.05, 5.233], [4.56, 0.251, 7.981], [9.307, 7.546, 1.061], [4.655, 3.039, 9.339], [4.273, 9.329, 1.852], [8.376, 5.865, 3.416], [8.206, 10.274, 4.608], [1.733, 9.941, 7.542], [9.198, 10.263, 7.415], [1.36, 8.404, 2.418], [4.096, 1.951, 1.605], [9.421, 4.579, 1.116], [0.351, 5.931, 7.526], [4.395, 6.268, 6.055], [6.108, 4.335, 7.174], [1.651, 6.255, 4.757], [5.082, 6.966, 0.097]]}}, "structure_relaxed_by_dft": {"cubic_cell_side_angstrom": 10.59, "positions_angstrom": {"O": [[6.671, 2.875, 6.622], [9.418, 6.361, 7.861], [1.008, 9.832, 3.06], [8.255, 8.992, 7.779], [5.254, 8.471, 0.839], [9.142, 2.72, 5.933], [5.032, 2.543, 2.806], [5.02, 1.689, 8.551], [1.281, 7.303, 3.587], [0.248, 8.021, 1.304], [6.832, 0.548, 4.588], [3.183, 3.569, 9.011], [1.026, 1.862, 9.878], [9.318, 10.419, 5.8], [0.714, 1.431, 4.258], [7.597, 8.782, 4.893], [4.937, 4.69, 6.092], [9.436, 6.042, 0.278], [1.274, 4.765, 4.442], [8.526, 7.206, 2.443], [8.419, 1.032, 7.887], [0.514, 4.314, 7.275], [6.41, 6.976, 9.654], [8.503, 8.589, 0.16], [0.178, 3.773, 0.783], [1.672, 2.159, 6.384], [5.702, 4.14, 8.771], [5.614, 7.345, 5.876], [4.883, 2.76, 0.358], [7.078, 5.573, 7.291], [1.86, 10.142, 5.922], [0.901, 6.706, 6.172], [2.813, 8.597, 1.741], [8.743, 6.172, 4.922], [3.63, 7.097, 9.947], [4.201, 0.329, 1.394], [9.447, 4.817, 2.735], [1.377, 6.241, 8.754], [2.509, 2.398, 1.489], [0.177, 10.193, 7.947], [7.931, 4.118, 0.63], [2.274, 8.517, 8.058], [4.791, 9.283, 3.365], [2.888, 0.363, 8.153], [3.283, 6.448, 4.93], [4.934, 0.172, 6.373], [3.732, 6.427, 7.504], [9.091, 0.059, 3.301], [5.34, 9.693, 8.756], [0.077, 1.364, 1.715], [5.164, 5.687, 0.985], [8.465, 3.579, 8.439], [6.92, 5.148, 3.249], [3.398, 1.336, 4.538]], "Sc": [[8.029, 5.327, 9.158], [5.604, 9.227, 5.086], [1.572, 2.835, 8.304], [7.95, 7.171, 6.349], [0.301, 3.386, 5.395], [6.143, 4.208, 1.748], [5.282, 1.784, 4.85], [7.02, 8.883, 9.485]], "Si": [[8.251, 2.538, 7.237], [0.997, 2.345, 0.802], [0.039, 0.507, 3.059], [2.759, 7.074, 8.603], [2.01, 1.031, 5.252], [4.557, 0.25, 7.97], [9.305, 7.546, 1.05], [4.634, 3.031, 9.343], [4.264, 9.331, 1.856], [8.353, 5.873, 3.398], [8.219, 10.265, 4.615], [1.745, 9.928, 7.547], [9.211, 10.271, 7.407], [1.358, 8.392, 2.414], [4.078, 1.942, 1.596], [9.42, 4.587, 1.135], [0.355, 5.927, 7.513], [4.406, 6.27, 6.06], [6.089, 4.32, 7.178], [1.659, 6.274, 4.77], [5.088, 6.991, 0.073]]}}, "run_times": ["a learned potential's quench at 7 K/ps in LAMMPS, 4 melts to a run, 4 runs (401 atoms): 3,679 to 5,238 s each on 4 vCPUs (AMD EPYC).", "a learned potential's quench of 6 small cells in LAMMPS (80 atoms): 275 s on 4 vCPUs (AMD EPYC).", "r²SCAN relaxation, 6 runs (78 to 83 atoms): 38 to 68 s each on 16 vCPUs (AMD EPYC).", "r²SCAN single point, 6 runs (78 to 83 atoms): 6 to 8 s each on 16 vCPUs (AMD EPYC).", "HSE06 single point, 6 runs (78 to 83 atoms): 12 to 23 s each on 16 vCPUs (AMD EPYC, Intel Xeon)."]}